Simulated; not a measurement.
{"property": "how strain changes a point defect's energies", "host": "polar Hf0.5Zr0.5O2 with its cations ordered", "formula": "HfZrO4", "defect": "a vacancy of Zr paired with an interstitial H", "symbol": "v_Zr–H_i", "method": "Plane-wave PAW DFT, in a supercell of 144 sites with one k-point away from Γ, Gaussian smearing of 0.01 eV and no symmetry, at 0 K and without vibrations, dispersion or spin–orbit coupling. Each charge starts from its own lowest site, structure and spin, which a search of many sites, rebonded shapes and random moves had found in r²SCAN and HSE06, without strain and with an older build. HSE06 relaxed the atoms to 0.005 eV/Å without strain, and to 0.01 at each strain of the series. DD-r²SCAN and r²SCAN each moved the atoms again, without strain. Each method has its own lattice and elastic constants, and its cutoff's middle is 510 eV in HSE06, 570 eV in DD-r²SCAN and 570 eV in r²SCAN. DD-r²SCAN is a dielectric-dependent global hybrid on r²SCAN, whose 20.5% of exact exchange is the inverse of r²SCAN's optical permittivity. Each relaxed cell was searched for lower electronic states. A strained one starts from the unstrained structure and magnetic order, so another form may come lower under strain. Dipoles come from the stress less the perfect supercell's, averaged over the defect's own symmetry. Charged formation energies have Kumagai and Oba's correction, with r²SCAN's static permittivity and its slope in the strain. Their dipoles take the band edge's own slope, in place of the program's estimated offset.", "known_error": "Against measurements, and as a share of their mean size, HSE06 missed the volumes of 12 dopants in Si, Ge, GaAs and diamond by 20% on average, the pressure shifts of 16 levels in Si, Ge, GaAs and InP by 19%, and the traceless dipoles of 6 defects in Si and diamond by 26%, with every clear sign right. Most of those levels' shifts are largely the band's own. No other host was checked, and so no oxide or nitride.", "definitions": "Strain and stress are positive in tension. The conventional cell's a lies along x and its b in the plane of x and y, and tensors are listed as xx, yy, zz, yz, xz and xy. The elastic dipole is minus the formation energy's slope in the strain, with the atoms' chemical potentials fixed. The relaxation volume is that energy's slope in the pressure, where 1 Å³ is 6.24 meV/GPa. It's the crystal's change of volume at a fixed number of sites. An atom's listed neighbours are only its nearest, and may leave out bonds that are over about a tenth longer. So these volumes and the series leave out the new site that a vacancy's atom may take elsewhere, which its formation volume and enthalpy would include. A charged defect's values depend on where its electrons go, and have the Fermi level tied to the valence band's top unless they name the conduction band. Where a strain splits either edge, dipoles and slopes take its mean, while the series takes the highest valence state and the lowest conduction one. Under biaxial strain the crystal is a film on the named plane with a free face, and under uniaxial stress a bar along the named direction with free sides, both by linear elasticity. The values hold only for the printed form and its copies under the host's symmetry. Any form on an unlike site or along an unlike bond wasn't strained, though it can lie close in energy and have slopes of the other sign.", "notes": ["By the search it can also take the charge -5, 0, +1 and +2, at which it wasn't strained."], "host_crystal": {"space_group": "Pc", "a_b_c_Å": {"HSE06": [5.256, 5.046, 5.072], "DD-r²SCAN": [5.242, 5.034, 5.059], "r²SCAN": [5.265, 5.051, 5.078]}, "β_in_HSE06_degrees": 90.2, "volume_per_atom_Å3": {"HSE06": 11.21, "DD-r²SCAN": 11.13, "r²SCAN": 11.25}, "bulk_modulus_GPa": {"HSE06": 215, "DD-r²SCAN": 227, "r²SCAN": 214}, "elastic_constants_in_HSE06_GPa": {"C11": 370, "C12": 141, "C13": 105, "C22": 415, "C23": 132, "C25": 3, "C33": 406, "C35": 3, "C44": 95, "C46": -2, "C55": 88, "C66": 130}, "band_gap_eV": {"HSE06": 5.63, "DD-r²SCAN": 6.36, "r²SCAN": 4.47}, "gap_under_pressure_meV_per_GPa": {"HSE06": 10.9, "DD-r²SCAN": 13.5, "r²SCAN": 13.0}, "dipole_to_add_per_unit_charge_for_the_conduction_band_in_HSE06_eV": [-0.3, 3.6, 4.3, 0.0, 0.6, 0.0]}, "states": [{"charge": -1, "net_spin_μB": 0, "structure_in_HSE06": {"point_group_within_0.1_Å": "1", "in_words": "One H lies between the sites, with 1 O at 0.97 Å. One O lies between the sites, with 1 O at 1.45 Å and 1 Hf at 2.13 Å. A site of Zr, which in the perfect crystal has 7 neighbours at a mean 2.16 Å, is empty, with 6 O at 2.15 to 2.50 Å from its middle. A site of O, which in the perfect crystal has 3 neighbours at a mean 2.10 Å, is empty, with 1 Hf at 2.18 Å and 1 Zr at 2.30 Å from its middle. The host's other largest moves are O by 0.39 Å.", "nearest_atoms_Å": ["H -0.19 0.43 1.40", "O -0.27 -0.52 -0.78", "O -0.70 -0.05 2.07", "O -1.70 -0.31 -0.85", "O 1.28 1.93 1.40", "Hf 0.01 -1.74 -2.50", "Zr 2.56 -1.80 0.19", "O -1.51 2.35 1.45", "O -1.41 2.41 -1.32", "O 1.53 2.07 -1.32"]}, "Bader_charges_and_volumes_in_HSE06": "H +0.65 e and 1.8 Å³; O -0.67 e and 13.7 Å³; the perfect host's Hf +2.78 e and 9.7 Å³; the perfect host's O -1.38 e and 11.9 Å³; the perfect host's Zr +2.74 e and 9.8 Å³", "elastic_dipole_eV": {"HSE06": [-2.2, 9.6, 13.2, -3.4, 1.1, -1.3], "DD-r²SCAN": [-2.7, 9.4, 13.3, -3.5, 1.0, -1.2], "r²SCAN": [-3.1, 8.7, 12.7, -3.4, 1.0, -1.1]}, "relaxation_volume_Å3": {"HSE06": 4.7, "DD-r²SCAN": 4.5, "r²SCAN": 4.4}, "relaxation_volume_with_the_Fermi_level_at_the_conduction_band_Å3": {"HSE06": 3.0, "DD-r²SCAN": 2.4, "r²SCAN": 2.3}, "slopes_of_the_formation_energy": {"meV_per_%_of_biaxial_strain": {"(0 0 1)": {"HSE06": 2, "DD-r²SCAN": 14, "r²SCAN": 20}}, "meV_per_%_of_strain_under_uniaxial_stress": {"[1 0 0]": {"HSE06": 71, "DD-r²SCAN": 78, "r²SCAN": 79}}}}, {"charge": -3, "net_spin_μB": 0, "structure_in_HSE06": {"point_group_within_0.1_Å": "1", "in_words": "One H lies between the sites, with 1 O at 0.96 Å. A site of Zr, which in the perfect crystal has 7 neighbours at a mean 2.16 Å, is empty, with 1 O at 2.06 Å and 6 O at 2.26 to 2.48 Å from its middle. The host's other largest moves are O by 0.38 Å.", "nearest_atoms_Å": ["H 0.21 -0.48 -0.18", "O 0.61 -1.29 -0.50", "O 1.30 1.50 1.50", "O -2.07 -0.63 -0.66", "O -1.53 1.94 1.55", "O -1.45 2.00 -1.20", "O 1.49 1.60 -1.20", "O -0.80 -0.54 2.38"]}, "Bader_charges_and_volumes_in_HSE06": "H +0.64 e and 2.5 Å³", "elastic_dipole_eV": {"HSE06": [2.9, 12.2, 14.4, -0.5, -1.0, -0.4], "DD-r²SCAN": [2.9, 11.7, 14.5, -0.8, -1.2, -0.6], "r²SCAN": [2.0, 10.6, 13.8, -0.7, -1.2, -0.5]}, "relaxation_volume_Å3": {"HSE06": 7.0, "DD-r²SCAN": 6.7, "r²SCAN": 6.4}, "relaxation_volume_with_the_Fermi_level_at_the_conduction_band_Å3": {"HSE06": 1.8, "DD-r²SCAN": 0.3, "r²SCAN": 0.2}, "slopes_of_the_formation_energy": {"meV_per_%_of_biaxial_strain": {"(0 0 1)": {"HSE06": -67, "DD-r²SCAN": -59, "r²SCAN": -43}}, "meV_per_%_of_strain_under_uniaxial_stress": {"[1 0 0]": {"HSE06": 30, "DD-r²SCAN": 32, "r²SCAN": 36}}}}], "levels": [{"transition": "(-1/-3)", "above_the_valence_band_eV": {"HSE06": 1.71, "DD-r²SCAN": 1.97, "r²SCAN": 0.82}, "growth_of_its_distance_from_the_valence_band_meV_per_GPa": {"HSE06": 7, "DD-r²SCAN": 7, "r²SCAN": 6}, "growth_of_its_distance_from_the_conduction_band_meV_per_GPa": {"HSE06": 4, "DD-r²SCAN": 7, "r²SCAN": 7}}], "agreement_of_the_methods": "Each of the defect's volumes and slopes has 3 methods. Of the 10 that aren't close to zero, they agree on every sign, and their range is a median 20% of the largest size. They agree on the order of the charges' volumes.", "series_in_HSE06": {"hydrostatic_pressure": {"volume_change_%": [-1.5, 0.0, 1.5], "pressure_GPa": [3.38, 0.0, -3.06], "band_gap_eV": [5.668, 5.627, 5.598], "charge_-1": {"change_in_formation_energy_meV": [90, 0, -99], "mean_distance_from_H_to_its_1_nearest_O_Å": [0.973, 0.971, 0.97], "mean_distance_from_an_empty_site_of_Zr_to_its_neighbours_less_any_that_has_left_its_site_Å": [2.293, 2.322, 2.352]}, "charge_-3": {"change_in_formation_energy_meV": [138, 0, -140], "mean_distance_from_H_to_its_1_nearest_O_Å": [0.963, 0.963, 0.963], "mean_distance_from_an_empty_site_of_Zr_to_its_neighbours_Å": [2.319, 2.342, 2.366]}, "(-1/-3)_above_the_valence_band_eV": [1.731, 1.708, 1.687]}, "biaxial_strain_on_(0 0 1)": {"strain_%": [-2.0, -1.0, 0.0, 1.0, 2.0], "stress_GPa": [-10.21, -4.89, 0.0, 4.36, 8.01], "volume_change_per_unit_strain": 1.42, "band_gap_eV": [5.648, 5.638, 5.627, 5.625, 5.643], "rise_of_the_valence_top_beyond_its_mean_slope_meV": [0, -1, 0, -4, -19], "charge_-1": {"change_in_formation_energy_meV": [-99, -23, 0, -16, -58], "mean_distance_from_H_to_its_1_nearest_O_Å": [0.978, 0.974, 0.971, 0.97, 0.97], "mean_distance_from_an_empty_site_of_Zr_to_its_neighbours_less_any_that_has_left_its_site_Å": [2.273, 2.297, 2.322, 2.349, 2.377]}, "charge_-3": {"change_in_formation_energy_meV": [22, 44, 0, -80, -168], "mean_distance_from_H_to_its_1_nearest_O_Å": [0.963, 0.963, 0.963, 0.963, 0.963], "mean_distance_from_an_empty_site_of_Zr_to_its_neighbours_Å": [2.305, 2.322, 2.342, 2.363, 2.386]}, "(-1/-3)_above_the_valence_band_eV": [1.768, 1.741, 1.708, 1.676, 1.653]}, "uniaxial_stress_along_[1 0 0]": {"strain_%": [-1.0, 0.0, 1.0], "stress_GPa": [-3.24, 0.0, 2.98], "volume_change_per_unit_strain": 0.55, "band_gap_eV": [5.607, 5.627, 5.648], "charge_-1": {"change_in_formation_energy_meV": [-77, 0, 63], "mean_distance_from_H_to_its_1_nearest_O_Å": [0.972, 0.971, 0.971], "mean_distance_from_an_empty_site_of_Zr_to_its_neighbours_less_any_that_has_left_its_site_Å": [2.312, 2.322, 2.333]}, "charge_-3": {"change_in_formation_energy_meV": [-35, 0, 24], "mean_distance_from_H_to_its_1_nearest_O_Å": [0.963, 0.963, 0.963], "mean_distance_from_an_empty_site_of_Zr_to_its_neighbours_Å": [2.333, 2.342, 2.35]}, "(-1/-3)_above_the_valence_band_eV": [1.729, 1.708, 1.688]}}, "run_times": ["HSE06 relaxation and search for lower states of the perfect supercell, in the DFT code (144 atoms): 38 s on one H100.", "HSE06 relaxation and search for lower states, in the DFT code (144 atoms): 54 s on one H200.", "HSE06 relaxations and searches for lower states under strain of the perfect supercell, in the DFT code, 2 runs (144 atoms): 71 to 140 s each on one H200.", "HSE06 relaxations and searches for lower states under strain of the perfect supercell, in the DFT code (144 atoms): 72 s on one H100.", "HSE06 relaxations and searches for lower states under strain, in the DFT code, 2 runs (144 atoms): 257 to 261 s each on one H200.", "HSE06 relaxation and search for lower states, in the DFT code (144 atoms): 42 s on one H100.", "DD-r²SCAN relaxation and search for lower states of the perfect supercell, in the DFT code (144 atoms): 51 s on one H100.", "DD-r²SCAN relaxation and search for lower states, in the DFT code, 2 runs (144 atoms): 50 to 56 s each on one H200.", "r²SCAN relaxation and search for lower states of the perfect supercell, in the DFT code (144 atoms): 185 s on 8 vCPUs (AMD EPYC).", "r²SCAN relaxation and search for lower states, in the DFT code, 2 runs (144 atoms): 284 to 318 s each on 8 vCPUs (AMD EPYC)."]}